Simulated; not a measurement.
{"series": "The ideal strength of C11b crystals in compression along [1 1 0]", "what_changes": "the crystal", "about": "These values are gathered from the members' own records, and the series may have further members that aren't given here. A pair of members is compared in the methods that have both. The methods disagree on it if two put it in opposite orders, each by more than any stated margin, and it's otherwise too close to tell if one is within that margin. Signs are counted likewise. A percentage is null where the mean size is within the margin. Agreement between methods doesn't show that they're right.", "quantities": [{"quantity": "the peak stress, in GPa", "methods_and_checks": ["The ideal strength is the first peak of the true stress against the engineering strain, along a path that keeps the cell's periodicity and the symmetry that the load leaves. It is an upper bound for a crystal with no defects, and real ones usually fail far below it. Each functional followed its own path in VASP 6.6.1 (a patched build). Values of this sort haven't been checked against measurements."], "members": [{"member": "C11b MoSi2", "note": "In r²SCAN the path becomes unstable at about 14.3% strain and 84.7 GPa, which is 89% of its highest stress, by a soft phonon at q = (0.5, 0.5, 0). Beyond that the crystal would leave this path. It may fail there, or turn into a less symmetric form that carries more, which wasn't followed.", "r2SCAN": 94.7, "PBEsol": 90.1, "RPBE": 83.8}, {"member": "C11b WSi2", "note": "In r²SCAN the path becomes unstable at about 14.1% strain and 90.0 GPa, which is 89% of its highest stress, by a soft phonon at q = (0.5, 0.5, 0). Beyond that the crystal would leave this path. It may fail there, or turn into a less symmetric form that carries more, which wasn't followed.", "r2SCAN": 101.6, "PBEsol": 94.9, "RPBE": 88.7}], "agreement": {"margin": 0.2, "all methods": {"on_each_member's_sign": {"agree": 2, "disagree": 0}, "on_each_pair's_order": {"agree": 1, "disagree": 0}}, "PBEsol against r2SCAN": {"on_each_member's_sign": {"agree": 2, "disagree": 0}, "on_each_pair's_order": {"agree": 1, "disagree": 0}, "mean_difference": -5.65, "mean_absolute_difference_as_percent_of_the_mean_size": 5.8, "mean_absolute_difference_in_changes_between_members_as_percent_of_their_mean_size": 30.4}, "RPBE against r2SCAN": {"on_each_member's_sign": {"agree": 2, "disagree": 0}, "on_each_pair's_order": {"agree": 1, "disagree": 0}, "mean_difference": -11.9, "mean_absolute_difference_as_percent_of_the_mean_size": 12.1, "mean_absolute_difference_in_changes_between_members_as_percent_of_their_mean_size": 29.0}}}, {"quantity": "the strain at the peak, in per cent", "methods_and_checks": ["The ideal strength is the first peak of the true stress against the engineering strain, along a path that keeps the cell's periodicity and the symmetry that the load leaves. It is an upper bound for a crystal with no defects, and real ones usually fail far below it. Each functional followed its own path in VASP 6.6.1 (a patched build). Values of this sort haven't been checked against measurements."], "members": [{"member": "C11b MoSi2", "note": "In r²SCAN the path becomes unstable at about 14.3% strain and 84.7 GPa, which is 89% of its highest stress, by a soft phonon at q = (0.5, 0.5, 0). Beyond that the crystal would leave this path. It may fail there, or turn into a less symmetric form that carries more, which wasn't followed.", "r2SCAN": 18.0, "PBEsol": 17.2, "RPBE": 17.2}, {"member": "C11b WSi2", "note": "In r²SCAN the path becomes unstable at about 14.1% strain and 90.0 GPa, which is 89% of its highest stress, by a soft phonon at q = (0.5, 0.5, 0). Beyond that the crystal would leave this path. It may fail there, or turn into a less symmetric form that carries more, which wasn't followed.", "r2SCAN": 18.0, "PBEsol": 17.1, "RPBE": 17.2}], "agreement": {"margin": 2.0, "all methods": {"on_each_member's_sign": {"agree": 2, "disagree": 0}, "on_each_pair's_order": {"agree": 0, "disagree": 0, "too_close_to_tell": 1}}, "PBEsol against r2SCAN": {"on_each_member's_sign": {"agree": 2, "disagree": 0}, "on_each_pair's_order": {"agree": 0, "disagree": 0, "too_close_to_tell": 1}, "mean_difference": -0.85, "mean_absolute_difference_as_percent_of_the_mean_size": 4.7, "mean_absolute_difference_in_changes_between_members_as_percent_of_their_mean_size": null}, "RPBE against r2SCAN": {"on_each_member's_sign": {"agree": 2, "disagree": 0}, "on_each_pair's_order": {"agree": 0, "disagree": 0, "too_close_to_tell": 1}, "mean_difference": -0.8, "mean_absolute_difference_as_percent_of_the_mean_size": 4.4, "mean_absolute_difference_in_changes_between_members_as_percent_of_their_mean_size": null}}}]}